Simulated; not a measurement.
{"material": "Fm-3m YB₁₂(110) on Fm-3m LiI(110)", "family": "metals on semiconductors and insulators", "design": {"substrate": "LiI", "film": "YB12", "fit": 1}, "method": "One abrupt interface between two stoichiometric slabs in vacuum, at 0 K, with the film strained to the substrate. Indices are on the axes of each space group's standard setting. Each crystal was relaxed beforehand in r²SCAN+rVV10 in VASP. The learned potential PET-MAD ranked its faces and endings, and with D3 chose the arrangement, and but for magnetic metals and some other magnets set the film's thinning and inner displacements and each slab's far face, which DFT holds as they are. r²SCAN+rVV10 in our DFT code (PAW, 480 eV, dipole correction) relaxed up to 6 Å on each side of the interface, and the same atoms of each slab alone, for up to three pairs of endings. The values are those of the pair with the highest work of separation less the cost of its two cuts, which is the potential's less what the bare slabs gain in DFT. Band edges are those of the unstrained bulk crystals in HSE06, plus any spin–orbit shift from r²SCAN in VASP, lined up by the atoms' potentials in each slab's middle, and followed to the interface along any field there.", "check_against_measurements": {"summary": "The barriers were compared with published measurements on 249 pairs, whatever face was measured and with a pair's two barriers related by its measured gap, and were 0.45 eV off for electrons and 0.53 for holes (root mean square), with the largest misses on wide gaps. Their differences between two substrates under one metal beat predicting none, though for electrons only narrowly without the gaps of over 5 eV, but those between two metals on one substrate didn't: they were 0.44 eV off against 0.38, though 70% of those measured at 0.2 eV or more had the right sign. The works were compared with those of 62 pairs, mostly from liquid drops on ceramics or glass and then raised by 28% (the median by which the solid metals' calculated surface energies exceed their liquids' measured surface tensions), and were 0.76 J/m² too high on average, most of all on nitrides, SiC and diamond, and their differences were worse than predicting none (1.04 against 0.54 J/m²). The dipole is unchecked. Where two metals' barriers were calculated to differ by 0.65 eV or more, the measured difference was typically a third of that, so a ranking of metals is the calculation's, and may not hold in real contacts. The 25 electron barriers that were calculated at 0.6 eV or less, with 1.5 eV or more for holes, were 0.5 eV too low on average. About a fifth of the library was added after this comparison: most of its magnets, ordered alloys and semimetals, every crystal of over 24 atoms, and those with Pr, Nd or a noble gas. Eleven electron barriers with those metals, seven of them Cr's, were then 0.77 eV off, or 0.43 without Cr on BN, which was 2.2 eV too low. Three more were stopped unfinished.", "properties": {"electron barrier": {"bar": "missed, with an error in a change of substrate of 0.63 eV, against a bar of 0.40 and 1.31 for predicting no change", "least_change_taken_as_resolved": "0.65 eV"}, "hole barrier": {"bar": "missed, with an error in a change of substrate of 0.80 eV, against a bar of 0.40 and 1.71 for predicting no change", "least_change_taken_as_resolved": "0.8 eV"}}, "failed": {"a barrier's change between two metals on one substrate": "an error of 0.44 eV, against a bar of 0.40 and 0.38 for predicting no change", "work of separation": "an error in a change of 1.04 J/m², against a bar of 0.45 and 0.54 for predicting no change"}}, "known_limit": "Against measurements of liquid metals on crystals with a gap, this method's works of separation did worse than predicting no change. They are those of ideal, clean faces, and can be many times the measured ones, above all on diamond, SiC and nitrides. Our DFT code often warns that a k-mesh, which is shifted off Γ, lacks the crystal's symmetry. For 107 bulk crystals with that warning, the HSE06 gaps were within 0.1 eV of VASP's. Its effect on the slabs is untested.", "warnings": ["Nothing tests how far the two crystals would react in time, or whether this interface could be grown. Other faces, endings or oxygen contents can give very different values."], "caution": "Some of these results are doubtful; see the notes after them.", "substrate": {"formula": "LiI", "space_group": "Fm-3m", "lattice_lengths_A": [5.97, 5.97, 5.97], "face": "(110)", "cells_in_the_ending": 1, "outer_planes_before_relaxing": "LiI, LiI at 2.1 Å", "on_the_relaxed_bare_face": "each element's outermost atom lies at a depth of 0.0 Å for I and 0.4 Å for Li", "hse06_gap_eV": 4.96, "r2scan_rvv10_gap_without_spin_orbit_coupling_eV": 4.96, "spin_orbit_coupling_included": true, "bare_ionisation_energy_eV": 6.29, "bare_electron_affinity_eV": 1.33}, "film": {"formula": "YB12", "space_group": "Fm-3m", "lattice_lengths_A": [7.488, 7.488, 7.488], "face": "(110)", "cells_in_the_ending": 1, "outer_planes_before_relaxing": "YB₂, B₅ at 0.9 Å, B₅ at 1.8 Å, YB₂ at 2.6 Å", "on_the_relaxed_bare_face": "each element's outermost atom lies at a depth of 0.0 Å for B and 0.1 Å for Y", "note": "The lattice lengths are the unstrained crystal's, and the bare levels the strained film's.", "bare_work_function_eV": 3.23}, "fit": "2 cells of YB₁₂(110) on 3 of LiI(110), with [001] along [1-1-2], in 75.6 Å² and 158 atoms; the film is strained by −2.4% and −2.4% in the plane and +0.5% along its normal", "values": {"electron_barrier_eV": 2.58, "hole_barrier_eV": 2.38, "work_of_separation_J_per_m2": 0.72, "shortest_distance_across_A": 2.17, "interface_dipole_eV": -0.68}, "standard_errors": {"electron_barrier_eV": 0.07, "hole_barrier_eV": 0.07, "interface_dipole_eV": 1.09, "shortest_distance_across_A": 0.05}, "definitions": {"electron_barrier_eV": "The substrate's conduction edge less the Fermi level.", "hole_barrier_eV": "The Fermi level less the substrate's valence edge.", "work_of_separation_J_per_m2": "The energy to part the interface into two relaxed slabs, with the film still strained.", "shortest_distance_across_A": "The shortest distance between an atom of the substrate and one of the film.", "interface_dipole_eV": "How far joining raises the film's levels against the substrate's, from where a common vacuum level puts them.", "standard_errors": "Rough allowances for tied endings, a field in a slab, charge in r²SCAN's bands or a semimetal's gap on the k-mesh. They aren't statistical, and leave out the method's own error."}, "search": ["the learned potential PET-MAD, with D3's dispersion, relaxed 30 placings of 3 pairs of endings, and has a work of separation of 0.97 J/m² for this one", "LiI ends, before relaxing and in one cell of its face, in LiI, LiI at 2.1 Å", "YB₁₂ ends, before relaxing and in one cell of its face, in YB₂, B₅ at 0.9 Å, B₅ at 1.8 Å, YB₂ at 2.6 Å"], "other_endings": ["in the same DFT with YB₁₂ ending in B₅, B₅ at 0.9 Å, YB₂ at 1.8 Å, B₅ at 2.7 Å, which ranks 0.01 J/m² behind: electron barrier 2.72 eV, hole barrier 2.24 eV, dipole +1.51 eV and work of separation 0.73 J/m², with a bare work function of 5.55 eV for YB₁₂ and B–I nearest across (its joined cell's furthest atom, of Li, moved 1.13 Å)", "in the same DFT with YB₁₂ ending in B₂, B₃ at 0.9 Å, YB₂ at 1.8 Å, B₅ at 2.6 Å (the cut goes through a plane of B₅, and leaves it partly filled, with B₂), which ranks 0.61 J/m² behind: electron barrier 3.07 eV, hole barrier 1.89 eV, dipole +0.14 eV and work of separation 0.42 J/m², with a bare work function of 4.54 eV for YB₁₂ and B–I nearest across (its joined cell's furthest atom, of B, moved 1.67 Å; less sure, for a rearranged joined cell, a rearranged bare slab and the start of a reaction or of mixing)", "another pair of endings ties with the first, in this ranking or in the potential's alone, so its values could have come first"], "bonding": "shortest distance across 2.17 Å (B–Li, the film's atom first); contacts within 1.17 times their covalent radii and 0.7 Å of both atoms' shortest: B–Li 13.2 per nm² at 2.17–2.48 Å, B–I 1.3 per nm² at 2.31 Å, Y–I 5.3 per nm² at 3.08–3.33 Å", "structure": {"cell_A": [[4.222, 5.97, 0.0], [-8.443, 5.97, 0.0], [0.0, 0.0, 43.2]], "symbols": "Li I Li I Li I Li I Li I Li I Li I Li I Li I Li I Li I Li I Li I Li I Li I Li I Li I Li I Li I Li I Li I Li I Li I Li I Li I Li I Li I B B B B B B B B B B Y B B B B B B B B B B B B Y B B B B B B B B B B B B Y B B B B B B B B B B B B Y B B B B B B B B B B B B Y B B B B B B B B B B B B Y B B B B B B B B B B B B Y B B B B B B B B B B B B Y B B", "substrate_atoms": 54, "positions_from_the_learned_potential_A": [[-4.22, 5.98, 7.72], [-4.21, 8.96, 7.3], [-2.1, 8.96, 9.22], [-2.11, 5.97, 9.5], [-4.22, 5.97, 11.64], [-4.22, 8.95, 11.55], [-2.11, 8.96, 13.63], [-2.11, 5.97, 13.63], [-4.22, 5.97, 15.75], [-4.22, 8.96, 15.75], [-2.11, 8.96, 17.86], [-2.11, 5.97, 17.86], [-4.37, 5.98, 19.87], [-4.18, 8.91, 19.79], [-2.01, 9.22, 21.92], [-2.63, 5.21, 23.18], [-4.25, 4.95, 25.64], [-4.2, 8.9, 23.56], [0.0, 0.01, 7.72], [0.01, 2.99, 7.3], [-6.32, 8.96, 9.22], [-6.33, 5.97, 9.5], [0.0, 0.0, 11.64], [-0.0, 2.98, 11.55], [-6.33, 8.96, 13.63], [-6.33, 5.97, 13.63], [-8.44, 5.97, 15.75], [-0.0, 2.99, 15.75], [2.11, 2.99, 17.86], [-6.33, 5.97, 17.86], [-8.4, 5.96, 20.01], [-0.08, 3.05, 20.02], [-6.28, 8.98, 21.7], [-6.41, 6.03, 22.09], [-3.27, 11.25, 24.9], [0.43, 3.16, 24.41], [0.0, 5.98, 7.72], [-4.21, 2.99, 7.3], [-2.1, 2.99, 9.22], [2.11, 5.97, 9.5], [0.0, 5.97, 11.64], [-0.0, 8.95, 11.55], [-2.11, 2.99, 13.63], [2.11, 5.97, 13.63], [0.0, 5.97, 15.75], [-4.22, 2.99, 15.75], [-2.11, 2.99, 17.86], [2.11, 5.97, 17.86], [0.14, 5.94, 19.8], [-0.02, 8.94, 19.98], [-2.23, 2.78, 22.05], [2.15, 5.97, 21.95], [2.38, 5.12, 24.69], [-0.33, 8.03, 24.03], [0.42, 3.74, 35.74], [1.03, 6.74, 35.9], [-7.25, 6.54, 35.71], [-2.2, 2.16, 35.9], [-4.79, 10.04, 35.71], [0.89, 5.18, 35.14], [0.93, 2.14, 35.26], [-0.79, 2.81, 35.13], [2.1, 3.79, 35.26], [-3.63, 11.08, 34.94], [2.88, 6.47, 34.11], [-0.57, 4.43, 34.38], [-6.16, 8.39, 34.23], [-3.56, 11.03, 33.22], [0.83, 2.01, 33.3], [0.82, 5.03, 33.32], [2.18, 3.92, 33.3], [-0.67, 2.93, 33.32], [-7.64, 6.55, 32.39], [0.78, 6.47, 32.43], [-4.92, 10.4, 32.39], [-2.04, 2.49, 32.43], [0.71, 3.53, 32.42], [-5.56, 7.97, 31.53], [3.56, 6.0, 31.53], [2.2, 6.96, 31.53], [0.76, 3.49, 30.65], [0.71, 6.43, 30.69], [-7.71, 6.51, 30.58], [-2.02, 2.56, 30.7], [-4.9, 10.48, 30.58], [0.67, 5.0, 29.79], [0.68, 1.99, 29.68], [-0.69, 3.08, 29.79], [2.16, 4.06, 29.7], [-3.5, 10.99, 29.63], [2.86, 6.48, 28.95], [-0.67, 4.5, 28.58], [-6.26, 8.46, 28.95], [-3.51, 11.02, 27.88], [0.89, 2.12, 27.83], [0.87, 5.15, 28.02], [2.09, 3.84, 27.84], [-0.76, 2.83, 28.03], [-7.56, 6.6, 26.94], [0.9, 6.7, 27.24], [-4.93, 10.33, 26.95], [-2.21, 2.31, 27.19], [0.41, 3.73, 27.34], [-5.52, 7.98, 26.17], [3.63, 5.96, 26.41], [2.32, 6.91, 26.33], [-3.8, 6.72, 35.74], [-3.19, 9.73, 35.9], [-3.03, 3.56, 35.71], [-6.43, 5.14, 35.9], [-0.57, 7.06, 35.71], [-3.33, 8.17, 35.14], [-3.29, 5.12, 35.26], [-5.01, 5.79, 35.13], [-2.13, 6.77, 35.26], [0.59, 8.1, 34.94], [-1.34, 9.46, 34.11], [-4.79, 7.42, 34.38], [-1.94, 5.4, 34.23], [0.66, 8.04, 33.22], [-3.39, 5.0, 33.3], [-3.41, 8.01, 33.32], [-2.04, 6.91, 33.3], [-4.89, 5.92, 33.32], [-3.42, 3.57, 32.39], [-3.44, 9.46, 32.43], [-0.7, 7.41, 32.39], [-6.26, 5.47, 32.43], [-3.51, 6.51, 32.42], [-1.34, 4.98, 31.53], [-0.66, 8.98, 31.53], [-2.02, 9.94, 31.53], [-3.53, 6.52, 30.66], [-3.43, 9.48, 30.58], [-3.42, 3.59, 30.68], [-6.28, 5.45, 30.57], [-0.73, 7.41, 30.67], [-3.41, 8.01, 29.69], [-3.37, 5.02, 29.78], [-4.88, 5.9, 29.67], [-2.06, 6.87, 29.79], [0.74, 8.0, 29.92], [-1.38, 9.47, 28.95], [-4.89, 7.49, 28.93], [-2.08, 5.5, 28.56], [0.74, 8.03, 28.3], [-3.62, 4.86, 28.03], [-3.56, 7.89, 27.87], [-1.99, 7.14, 28.04], [-4.82, 6.12, 27.83], [-3.66, 3.31, 27.18], [-3.52, 9.4, 26.99], [-0.54, 7.69, 27.29], [-6.23, 5.58, 26.89], [-3.16, 6.28, 27.18], [-1.09, 5.56, 25.97], [-0.74, 8.9, 26.1], [-2.06, 9.91, 26.31]], "relaxed_positions_A": [[-4.22, 5.98, 7.72], [-4.21, 8.96, 7.3], [-2.1, 8.96, 9.22], [-2.11, 5.97, 9.5], [-4.22, 5.97, 11.64], [-4.22, 8.95, 11.55], [-2.11, 8.96, 13.63], [-2.11, 5.97, 13.63], [-4.22, 5.97, 15.75], [-4.22, 8.96, 15.75], [-2.11, 8.96, 17.86], [-2.11, 5.97, 17.86], [-4.47, 5.96, 20.07], [-4.2, 8.88, 19.86], [-1.99, 9.18, 22.07], [-2.64, 5.31, 23.3], [-4.26, 5.11, 25.76], [-4.22, 8.92, 23.72], [0.0, 0.01, 7.72], [0.01, 2.99, 7.3], [-6.32, 8.96, 9.22], [-6.33, 5.97, 9.5], [0.0, 0.0, 11.64], [-0.0, 2.98, 11.55], [-6.33, 8.96, 13.63], [-6.33, 5.97, 13.63], [-8.44, 5.97, 15.75], [0.0, 2.99, 15.75], [2.11, 2.99, 17.86], [-6.33, 5.97, 17.86], [-8.39, 5.92, 20.07], [-0.06, 3.08, 20.01], [-6.36, 8.98, 21.93], [-6.44, 6.01, 22.12], [-3.41, 11.11, 25.23], [0.43, 3.25, 24.38], [0.0, 5.98, 7.72], [-4.21, 2.99, 7.3], [-2.1, 2.99, 9.22], [2.11, 5.97, 9.5], [0.0, 5.97, 11.64], [-0.0, 8.95, 11.55], [-2.11, 2.99, 13.63], [2.11, 5.97, 13.63], [0.0, 5.97, 15.75], [-4.22, 2.99, 15.75], [-2.11, 2.99, 17.86], [2.11, 5.97, 17.86], [0.13, 5.97, 19.85], [-0.03, 8.96, 20.03], [-2.02, 2.86, 22.25], [2.12, 6.02, 21.92], [2.21, 5.4, 24.66], [-0.24, 8.06, 24.17], [0.42, 3.87, 36.0], [1.03, 6.87, 36.17], [-7.25, 6.67, 35.97], [-2.2, 2.29, 36.17], [-4.79, 10.18, 35.97], [0.89, 5.31, 35.41], [0.93, 2.27, 35.53], [-0.78, 2.94, 35.4], [2.1, 3.92, 35.53], [-3.63, 11.21, 35.21], [2.88, 6.6, 34.38], [-0.57, 4.56, 34.65], [-6.16, 8.52, 34.49], [-3.56, 11.16, 33.49], [0.83, 2.14, 33.57], [0.82, 5.16, 33.59], [2.18, 4.05, 33.57], [-0.67, 3.06, 33.59], [-7.64, 6.68, 32.65], [0.78, 6.6, 32.69], [-4.92, 10.53, 32.65], [-2.04, 2.62, 32.69], [0.71, 3.66, 32.68], [-5.56, 8.1, 31.8], [3.56, 6.13, 31.8], [2.2, 7.09, 31.8], [0.75, 3.63, 30.9], [0.73, 6.57, 30.93], [-7.7, 6.65, 30.84], [-2.02, 2.68, 30.94], [-4.91, 10.6, 30.84], [0.66, 5.13, 30.02], [0.71, 2.13, 29.95], [-0.69, 3.22, 30.02], [2.16, 4.16, 29.96], [-3.48, 11.11, 29.92], [2.9, 6.59, 29.1], [-0.67, 4.63, 28.79], [-6.27, 8.59, 29.12], [-3.46, 11.11, 28.21], [0.83, 2.21, 28.08], [0.87, 5.28, 28.24], [2.13, 4.03, 28.09], [-0.78, 2.97, 28.22], [-7.64, 6.65, 27.19], [0.89, 6.85, 27.45], [-4.87, 10.54, 27.2], [-2.23, 2.43, 27.41], [0.45, 3.86, 27.52], [-5.57, 8.15, 26.38], [3.53, 6.13, 26.48], [2.25, 7.05, 26.43], [-3.8, 6.85, 36.0], [-3.19, 9.86, 36.17], [-3.03, 3.69, 35.97], [-6.43, 5.27, 36.17], [-0.56, 7.19, 35.97], [-3.33, 8.3, 35.41], [-3.29, 5.25, 35.53], [-5.01, 5.93, 35.4], [-2.12, 6.9, 35.53], [0.59, 8.23, 35.21], [-1.34, 9.59, 34.38], [-4.79, 7.55, 34.65], [-1.94, 5.53, 34.49], [0.67, 8.17, 33.49], [-3.39, 5.13, 33.57], [-3.4, 8.14, 33.59], [-2.04, 7.04, 33.57], [-4.89, 6.05, 33.59], [-3.42, 3.7, 32.65], [-3.44, 9.59, 32.69], [-0.7, 7.54, 32.65], [-6.26, 5.6, 32.69], [-3.51, 6.65, 32.68], [-1.34, 5.11, 31.8], [-0.66, 9.11, 31.8], [-2.02, 10.07, 31.8], [-3.52, 6.64, 30.9], [-3.44, 9.59, 30.84], [-3.42, 3.73, 30.93], [-6.26, 5.59, 30.84], [-0.72, 7.53, 30.92], [-3.42, 8.13, 29.93], [-3.37, 5.15, 30.01], [-4.88, 6.05, 29.91], [-2.06, 6.99, 30.01], [0.72, 8.14, 30.15], [-1.38, 9.6, 29.19], [-4.91, 7.63, 29.12], [-2.08, 5.62, 28.75], [0.72, 8.17, 28.53], [-3.63, 4.99, 28.23], [-3.57, 8.04, 28.08], [-2.01, 7.29, 28.25], [-4.85, 6.25, 28.05], [-3.71, 3.44, 27.38], [-3.49, 9.57, 27.22], [-0.57, 7.85, 27.48], [-6.26, 5.67, 27.14], [-3.19, 6.42, 27.36], [-1.07, 5.62, 26.16], [-0.74, 9.01, 26.21], [-2.0, 10.04, 26.49]], "largest_force_eV_per_A": 0.066}, "notes_on_the_results": {"warnings": ["The joined cell has rearranged, moving an atom of Li in LiI by 2.3 Å, and another search could end elsewhere.", "The crystals have begun to react or mix, and the values include that. These atoms have lost at least half of their shortest bonds to their own crystal, and are bonded to the other: 1 I of LiI (from Li to Y) and 2 Li of LiI (from I to B)."]}, "run_times": ["structure search with the learned potential PET-MAD and D3 (158 atoms): 487 s on 16 vCPUs (AMD EPYC).", "r²SCAN+rVV10 potentials and edges of a bulk crystal in our DFT code (2 atoms): 4 s on 16 vCPUs (AMD EPYC).", "HSE06 band edges of a bulk crystal in our DFT code (2 atoms): 6 s on 16 vCPUs (AMD EPYC).", "r²SCAN+rVV10 relaxation of a slab in our DFT code, 7 runs (54 to 158 atoms): 27 to 576 s each on 16 vCPUs (AMD EPYC, Intel Xeon).", "r²SCAN+rVV10 single point of a slab in our DFT code, 7 runs (54 to 158 atoms): 29 to 224 s each on 16 vCPUs (AMD EPYC, Intel Xeon)."]}